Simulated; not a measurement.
{"film": "amorphous InGaZnO₄", "defect": "an added O₂ molecule", "method": "Plane-wave PAW DFT in our DFT code, at the one k-point (¼, ¼, ¼) and at the film's own fixed lattice. r²SCAN found the structures, with the middle of a smooth cutoff at 330 eV in the searches and then at 540 eV. HSE06, DD-PBE0 and HISS are single points at those structures, at 510 eV. DD-PBE0 has 1/ε∞ = 0.276 of exact exchange, by the film's calculated ε∞, and HISS is a double range-separated hybrid. An even number of electrons was relaxed without spin, and then tested for a lower magnetic state in r²SCAN, but not in the hybrids. \"HSE06, relaxed\" is no single point, but has each structure converged again in HSE06. At each charge DFT relaxed starting structures about the site. Where a first round of those gave a form of the wanted sort, with an even number of electrons, a learned potential proposed more. The lowest form of that sort was taken, which needn't be the lowest in the cell. Where hops were searched, it then settled, step by step, into any lower minimum that it reaches with its charge kept, either over less than 0.2 eV or, if that minimum is no hop away, by a way no higher than its lowest hop. The film wasn't annealed about it. The two added O stay bonded: as a molecule at 0, a superoxide at −1 and a peroxide at −2. Unlike other even forms, the molecule was relaxed with spin, as a triplet, and has to keep at least 1.4 of its spin of 2 on its own atoms. Two separate added O may lie lower, and so may the charge −4, as two oxide ions. The first starts lay within about 3.5 Å of the chosen O, and were followed wherever they relaxed to. No dispersion correction was added, which would lower a molecule's energy in the film. Its turning and rattling are treated as harmonic vibrations, which is crude in a wide void. A hop moves the defect by over 1.5 Å, or changes which anions are bonded to each other. It keeps its charge all the way, and in r²SCAN has a barrier back of at least 0.15 eV. Ways on which the charge leaves for a band weren't aimed at, and don't count. A hop may only cross the void that it's in, and leaving that can take several times as much, so the lowest doesn't show how mobile it is. It starts beside its cell's widest void, so the barriers to leaving that are probably higher than those between narrower places. Only the triplet's moves to other voids were aimed at, and at most sites only to those in which the molecule has at least 1.6 of its spin. That shuts out narrow voids, and any where it shares its spin with the film's O. A way counts if it keeps 1.4 at every minimum, though it may have less at a saddle. Splitting, or bonding to the film's O as a singlet, may be easier. A hop's barrier is r²SCAN's highest saddle over the start, with no zero-point energy or correction for images. Where it has several, those within 0.1 eV of that one were tested too, and some lower ones, as where its prefactor is large. Its rate adds the waiting time over any of them that lengthens the wait by a quarter or more in some method. An untested one may still be the slowest. A rate is along that one way, and counts no time in any minimum but the start. A hop's end may fall further. A single hop may be undone, so these aren't the activation energies of diffusion. Rates are from harmonic transition-state theory with quantum modes and no thermal expansion, times Skodje and Truhlar's tunnelling factor for a parabolic barrier. A prefactor is one saddle's rate divided by exp(−barrier/kT), so it includes the zero-point energy, which the barrier leaves out. Every method's rate has r²SCAN's prefactor, in which any other mode within 15 cm⁻¹ of zero counts as 15. A hop is a site's lowest of its sort in r²SCAN, even where the defect would sooner ionise. A site has no value where none of that sort was converged, and may have none where its search suggests a lower one, so those that have one needn't be typical. Nor has it one in a method in which the hop is shallow, with a filled level at its start or a counted saddle over the conduction edge or within 0.3 eV of it. Of a site's hops that end with the same sort of bonds among anions, only the lowest counts, and none does where a lower way was left unjoined. Two sites that lead to one form and hop count once. Each quantity is over the sites that have it in all the methods shown, if there are at least four, and a method that lacks over a fifth of its sites isn't shown. Any groups are by the metals about the defect's anion at the start.", "film's_making": "The film is modelled by 8 cubic, periodic and stoichiometric cells of 168 atoms, with no surface and no hydrogen of their own. A learned potential cooled each from a melt, at 10 K/ps from 1,900 to 700 K, at no pressure. r²SCAN relaxed the cells to zero pressure, though a cube keeps a shear stress of about 1 GPa, and aged them: it put a vacancy (neutral, and +2) or a proton at each O, or a hydride beside each metal atom, relaxed, undid that and relaxed again, and kept any form that was over 0.04 eV lower with no O–O or metal–metal bond. A wider search can still find lower ones. A sputtered or ALD film isn't made so, and its structure may differ.", "known_errors": {"hops": "At 14 sites of seven such defects in two compositions, r²SCAN's search was repeated with about twice the starts and paths. Two, of F and Cl in an O's place, found lower starts and hadn't ended. Of the others' 14 lowest barriers, eight stayed within 0.05 eV, and six fell, by 3 to 23%, so a lower hop is often missed. Converged again in cells four times as large, in r²SCAN at the lower cutoff, 13 barriers moved by 0.06 eV (root mean square; 4% of their mean), and one of them by about 20%. Another, which moves 26 atoms, didn't converge there. At the same structures, 94 r²SCAN barriers, none of them O₂'s, differed in VASP by 0.05 eV (root mean square; 4% of their mean), and the oxide ion's by 9%. Against the RPA at the same structures, 131 barriers of F, Cl, N₂ and the oxide ion differed by 8% in r²SCAN, 4% in HSE06, 5% in DD-PBE0 and 14% in HISS (root mean squares, over their mean of 1.3 eV). These defects' prefactors weren't tested, and nor was the harmonic approximation."}, "lab_check": {"hops": "We know of no measured barrier or rate that is surely this defect's, so these values are unchecked."}, "density_g/cm³": 5.84, "sites": "8 in 8 cells, each an O that was chosen beside its cell's widest void", "of_which_are_in_a_lower_form_of_their_cell,_to_which_the_defect_led,_and_needn't_be_typical": 1, "sites_at_which_a_hop_was_found,_by_charge": {"0": 7}, "the barrier of the lowest hop found at charge 0 (O₂ moves to another place), in eV": {"sites": 6, "mean": {"r²SCAN": 1.77, "HSE06": 1.91, "DD-PBE0": 1.91, "HISS": 1.97, "HSE06, relaxed": 1.87}, "standard_deviation": {"r²SCAN": 0.8, "HSE06": 0.81, "DD-PBE0": 0.8, "HISS": 0.77, "HSE06, relaxed": 0.82}, "least": {"r²SCAN": 0.97, "HSE06": 0.96, "DD-PBE0": 0.96, "HISS": 0.96, "HSE06, relaxed": 0.92}, "most": {"r²SCAN": 3.27, "HSE06": 3.34, "DD-PBE0": 3.3, "HISS": 3.22, "HSE06, relaxed": 3.31}, "note": "Those that have it needn't be typical. At 6 of them, in some method and with electrons at the conduction edge, the defect may sooner change its charge."}, "log10 of the rate per second of the lowest hop found at charge 0 (O₂ moves to another place), at 100 °C": {"sites": 5, "mean": {"r²SCAN": -13.9, "HSE06": -16.2, "DD-PBE0": -16.3, "HISS": -17.2, "HSE06, relaxed": -15.8}, "standard_deviation": {"r²SCAN": 11.3, "HSE06": 10.9, "DD-PBE0": 10.5, "HISS": 9.5, "HSE06, relaxed": 10.8}}, "log10 of the rate per second of the lowest hop found at charge 0 (O₂ moves to another place), at 250 °C": {"sites": 5, "mean": {"r²SCAN": -6.5, "HSE06": -8.0, "DD-PBE0": -8.1, "HISS": -8.8, "HSE06, relaxed": -7.8}, "standard_deviation": {"r²SCAN": 8.2, "HSE06": 7.9, "DD-PBE0": 7.6, "HISS": 6.9, "HSE06, relaxed": 7.8}}, "log10 of the rate per second of the lowest hop found at charge 0 (O₂ moves to another place), at 400 °C": {"sites": 5, "mean": {"r²SCAN": -2.3, "HSE06": -3.5, "DD-PBE0": -3.6, "HISS": -4.1, "HSE06, relaxed": -3.3}, "standard_deviation": {"r²SCAN": 6.4, "HSE06": 6.2, "DD-PBE0": 6.0, "HISS": 5.5, "HSE06, relaxed": 6.2}}}